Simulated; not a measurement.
{"formula": "EuY3S6", "space_group": "P2_1/m", "property": "orbital make-up of the electronic states", "method": {"name": "r²SCAN, with Löwdin's projections of the states", "program": "our DFT code", "known_error": "In our tests on 61 crystals, our DFT code and VASP agreed within 0.05 eV on a centre and 1 point on a share nine times in ten, but another choice of orbitals often changes a share by 10 to 60% of itself, and typically moves a centre by 0.1 eV, or by 0.3 for an early metal's d and 0.7 for a metal's p."}, "notes": ["Our DFT code projects the states on free atoms' orbitals, made orthogonal by Löwdin's method, and our own script averages over energy, so counts and shares are approximate.", "A shell's centre is the mean energy of the middle 80% of its filled states, over all its element's atoms, and its marks are the means around their 10% and 90% points. Its count includes its share of the bonds, so a formally empty shell has one too.", "Energies are from the Fermi level, and states are counted down to −12 eV, or −17 for Eu 5d, Y 4d and S 3p. A shell may have gaps between its marks, so its centre is a mean and needn't be a level. Weight in a distant band can pull a mark far out, and the centre too.", "Densities of states are of both spins, and are converged to about 5%, except beside narrow peaks and in dips. Those at the Fermi level are averaged over about 0.1 eV, so beside a steep edge they take in its tail.", "The rest of the states lies in shells that aren't named, such as most elements' outer s, or in no orbital, as between the atoms. Most metals' empty p shells aren't projected on, so their neighbours' counts and shares take in part of that weight.", "The d shells of Eu and Y are wide enough to take in part of the neighbours' states, so their weight in the filled states and at the Fermi level can be too high.", "These states are calculated without spin–orbit coupling, which would split Eu 4f.", "The remaining notes are on the crystal's structure and ground state.", "r²SCAN puts Eu's filled 4f levels too high, which narrows the gap of a compound of divalent Eu or closes it, and its volume can be 5% too small.", "r²SCAN can choose the wrong magnetic order in a metal."], "caution": "The crystal's structure or ground state is in some doubt; see the notes after the results.", "structure": {"cell": {"a": 11.052, "b": 3.99, "c": 11.365, "beta": 108.47}, "sites": [["Eu", "2e", 0.047, 0.25, 0.1909], ["Y", "2e", 0.1601, 0.25, 0.5844], ["Y", "2e", 0.4373, 0.25, 0.333], ["Y", "2e", 0.6815, 0.25, 0.0024], ["S", "2e", 0.1197, 0.25, 0.9607], ["S", "2e", 0.3967, 0.25, 0.5609], ["S", "2e", 0.4769, 0.25, 0.1124], ["S", "2e", 0.738, 0.25, 0.7727], ["S", "2e", 0.802, 0.25, 0.2507], ["S", "2e", 0.917, 0.25, 0.5931]], "relaxed_in": "r²SCAN", "starting_structure": "a guess, made by putting other elements into another crystal's structure, and relaxing or resizing it with learned potentials"}, "values": {"filled_shells": {"Eu 5d": {"electrons_per_atom": 1.7, "centre_eV": null, "lower_mark_eV": null, "upper_mark_eV": -0.7}, "Eu 4f": {"electrons_per_atom": 6.6, "centre_eV": -0.8, "lower_mark_eV": -1.3, "upper_mark_eV": -0.3}, "Y 4d": {"electrons_per_atom": 1.7, "centre_eV": null, "lower_mark_eV": null, "upper_mark_eV": -0.9}, "S 3p": {"electrons_per_atom": 4.7, "centre_eV": -1.83, "lower_mark_eV": -3.2, "upper_mark_eV": -0.6}}, "states_at_the_fermi_level_per_eV_per_atom": 0.54, "mean_states_per_eV_per_atom_in_ranges_from_the_fermi_level": {"−1.5 to 0 eV": 1.29, "−0.3 to 0 eV": 0.54, "0 to 0.3 eV": 0.29, "0 to 1.5 eV": 0.06}, "shares_at_the_fermi_level_percent": {"Eu 4f": 59, "S 3p": 36, "Y 4d": 2, "Eu 5d": 1, "the rest": 2}, "states_at_the_fermi_level_per_eV_per_atom_of_its_element": {"Eu 5d": 0.054, "Eu 4f": 3.19, "Y 4d": 0.037, "S 3p": 0.32}}, "ground_state": {"method": "r²SCAN", "program": "our DFT code", "energy_above_hull_meV_per_atom": 34, "magnetic_order": "ferromagnetic", "kind_of_order_is_decided_in_this_method": false}, "notes_on_the_results": {"notes": ["Part of Eu 5d lies far down, among the s bands, which pull its lower mark down to −11.6 eV, and can pull its centre too, which comes out at −3.77 eV, so neither is given as a value.", "Part of Y 4d lies far down, among the s bands, which pull its lower mark down to −11.5 eV, and can pull its centre too, which comes out at −3.15 eV, so neither is given as a value.", "Within 1.5 eV of the Fermi level the density of states, per eV and atom and averaged over about 0.1 eV, is highest (1.87) at −0.65 eV. It stays above half of that from −2.33 to −0.33 eV, which reaches beyond those 1.5 eV. Within 1.5 eV of the Fermi level it is lowest (0.000) at +1.15 eV.", "The remaining notes are on the crystal's structure and ground state.", "The magnetic order is undecided, since the lowest states are too close to rank with confidence."]}, "run_times": {"this_property": ["Our DFT code, r²SCAN single point with density of states (20 atoms, 144 k-points, 714-point k-mesh for the density of states, spin-polarised): 2.9 min on 16 vCPUs (AMD EPYC)."]}}